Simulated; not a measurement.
{"formula": "Au2GaAl6", "space_group": "Immm", "property": "Bader charges", "method": {"name": "r²SCAN, with Bader's analysis of the density", "program": "our DFT code", "known_error": "In our tests on over 100 crystals, our DFT code's and VASP's mean charges of an element differed by 0.01 e in the median, and by about 0.3 e at most, in perchlorates, where our DFT code's match a calculation with all the electrons."}, "notes": ["Sites are numbered by element in the order of the structure's list, and are given only where an element's atoms differ by 0.05 e or more.", "A Bader charge is not an oxidation state: in a salt it's usually smaller, and in an alloy it also counts how the atoms share the space.", "Our own script averages the atoms' charges, and gives any maximum of the density on a bond between two like atoms of a non-metal or metalloid to those atoms.", "Electrons between the atoms, as in an electride, count as an atom's unless the density has a maximum there.", "The values leave out spin–orbit coupling."], "values": {"mean_charges_e": {"Au": -3.92, "Ga": -2.61, "Al": 1.74}, "charges_of_unlike_sites_e": {"Al1": 1.64, "Al2": 1.8}, "mean_basin_volumes_Å3": {"Au": 39.3, "Ga": 31.4, "Al": 8.8}}, "structure": {"cell": {"a": 4.278, "b": 5.952, "c": 12.777}, "sites": [["Au", "4i", 0, 0, 0.3343], ["Ga", "2a", 0, 0, 0], ["Al", "4h", 0, 0.2476, 0.5], ["Al", "8l", 0, 0.2516, 0.169]], "relaxed_in": "r²SCAN", "starting_structure": "a guess, made by putting other elements into another crystal's structure, and relaxing or resizing it with learned potentials"}, "ground_state": {"method": "r²SCAN", "program": "our DFT code", "energy_above_hull_meV_per_atom": 0, "magnetic_order": "none"}, "run_times": {"this_property": ["Our DFT code, r²SCAN single point with Bader charges (9 atoms, 540 k-points): 24 s on 4 vCPUs (AMD EPYC)."]}}